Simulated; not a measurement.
{"material": "Fd-3m CoAl₂O₄(100) on P4mm BaTiO₃(100)", "family": "junctions of semiconductors and insulators", "design": {"substrate": "BaTiO3", "film": "CoAl2O4", "fit": 1}, "method": "One abrupt interface between two stoichiometric slabs in vacuum, at 0 K, with the film strained to the substrate. Indices are on the axes of each space group's standard setting. Each crystal was relaxed beforehand in r²SCAN+rVV10 in VASP. The learned potential PET-MAD ranked its faces and endings, and with D3 chose the arrangement, and but for magnetic metals and some other magnets set the film's thinning and inner displacements and each slab's far face, which DFT holds as they are. r²SCAN+rVV10 in our DFT code (PAW, 480 eV, dipole correction) relaxed up to 6 Å on each side of the interface, and the same atoms of each slab alone, for up to three pairs of endings. The values are those of the pair with the highest work of separation less the cost of its two cuts, which is the potential's less what the bare slabs gain in DFT. Band edges are those of the unstrained bulk crystals in HSE06, plus any spin–orbit shift from r²SCAN in VASP, lined up by the atoms' potentials in each slab's middle, and followed to the interface along any field there.", "check_against_measurements": {"summary": "The valence offsets were compared with published measurements on 103 pairs, whatever face was measured, and the conduction offsets on 40, many of them derived from measured gaps. They were 0.91 and 0.93 eV off (root mean square). Half of the valence offsets were within 0.38 eV, but 19 missed by over 1 eV, and the worst by 3.9 eV. Sorted afterwards, those with a face that is said to be made neutral by a partly filled plane, or with a warning of a field, did no better than predicting no change, and those with a gap of over 6 eV were about 1.2 eV off. The work and the dipole are unchecked. About a fifth of the library was added after this comparison: most of its magnets, ordered alloys and semimetals, every crystal of over 24 atoms, and those with Pr, Nd or a noble gas.", "properties": {"valence offset": {"bar": "missed, with a mean error in a change of 0.92 eV, against a bar of 0.35 and 1.76 for predicting no change", "least_change_taken_as_resolved": "0.95 eV"}, "conduction offset": {"bar": "missed, with a mean error in a change of 0.70 eV, against a bar of 0.35 and 1.42 for predicting no change", "least_change_taken_as_resolved": "0.95 eV"}}}, "known_limit": "Our DFT code often warns that a k-mesh, which is shifted off Γ, lacks the crystal's symmetry. For 107 bulk crystals with that warning, the HSE06 gaps were within 0.1 eV of VASP's. Its effect on the slabs is untested.", "warnings": ["HSE06 can miss a magnet's gap by over 1 eV. It makes those of iron(III)'s and chromium(III)'s oxides too wide, and those of manganese(II)'s compounds too narrow.", "Nothing tests how far the two crystals would react in time, or whether this interface could be grown. Other faces, endings or oxygen contents can give very different values."], "caution": "Some of these results are doubtful; see the notes after them.", "substrate": {"formula": "BaTiO3", "space_group": "P4mm", "lattice_lengths_A": [3.976, 3.976, 4.038], "face": "(100)", "cells_in_the_ending": 1, "outer_planes_before_relaxing": "TiO₂, BaO at 2.0 Å", "on_the_relaxed_bare_face": "each element's outermost atom lies at a depth of 0.0 Å for O, 0.1 Å for Ti and 1.9 Å for Ba", "hse06_gap_eV": 3.28, "r2scan_rvv10_gap_without_spin_orbit_coupling_eV": 2.21, "spin_orbit_coupling_included": true, "bare_ionisation_energy_eV": 7.45, "bare_electron_affinity_eV": 4.17}, "film": {"formula": "CoAl2O4", "space_group": "Fd-3m", "lattice_lengths_A": [8.068, 8.068, 8.068], "face": "(100)", "cells_in_the_ending": 1, "outer_planes_before_relaxing": "AlO₂, Co at 1.1 Å, Al₂O₄ at 2.1 Å (the cut goes through a plane of Al₂O₄, and leaves it partly filled, with AlO₂)", "on_the_relaxed_bare_face": "each element's outermost atom lies at a depth of 0.0 Å for O, 0.7 Å for Al and 1.1 Å for Co", "space_group_note": "The group is that without the spins. The cell was relaxed in a magnetic order of lower symmetry.", "note": "The lattice lengths are the unstrained crystal's, and the bare levels the strained film's.", "hse06_gap_eV": 5.09, "r2scan_rvv10_gap_without_spin_orbit_coupling_eV": 2.26, "spin_orbit_coupling_included": false, "bare_ionisation_energy_eV": 7.95, "bare_electron_affinity_eV": 2.86}, "fit": "1 cell of CoAl₂O₄(100) on 2 of BaTiO₃(100), with [01-1] along [011], in 32.1 Å² and 113 atoms; the film is strained by +0.1% and −1.4% in the plane and +0.8% along its normal", "values": {"valence_offset_eV": -0.54, "conduction_offset_eV": 1.26, "work_of_separation_J_per_m2": 2.17, "shortest_distance_across_A": 1.76, "interface_dipole_eV": -0.04, "alignment": "straddling (type I), with the lower conduction edge in BaTiO₃ and the higher valence edge in BaTiO₃"}, "standard_errors": {"work_of_separation_J_per_m2": 0.01, "valence_offset_eV": 0.01, "conduction_offset_eV": 0.01, "interface_dipole_eV": 0.01}, "definitions": {"valence_offset_eV": "The film's valence edge less the substrate's.", "conduction_offset_eV": "The film's conduction edge less the substrate's.", "work_of_separation_J_per_m2": "The energy to part the interface into two relaxed slabs, with the film still strained.", "shortest_distance_across_A": "The shortest distance between an atom of the substrate and one of the film.", "interface_dipole_eV": "How far joining raises the film's levels against the substrate's, from where a common vacuum level puts them.", "standard_errors": "Rough allowances for tied endings, a field in a slab, charge in r²SCAN's bands or a semimetal's gap on the k-mesh. They aren't statistical, and leave out the method's own error."}, "search": ["the learned potential PET-MAD, with D3's dispersion, relaxed 64 placings of 4 pairs of endings, and has a work of separation of 2.33 J/m² for this one", "BaTiO₃ ends, before relaxing and in one cell of its face, in TiO₂, BaO at 2.0 Å", "CoAl₂O₄ ends, before relaxing and in one cell of its face, in AlO₂, Co at 1.1 Å, Al₂O₄ at 2.1 Å (the cut goes through a plane of Al₂O₄, and leaves it partly filled, with AlO₂)", "the potential has no spin, and was given Zn in place of Co"], "other_endings": ["in the same DFT with CoAl₂O₄ ending in another arrangement of the same planes, which ranks 0.00 J/m² behind: valence offset −0.52 eV, conduction offset +1.28 eV, dipole −0.06 eV and work of separation 2.18 J/m², with a bare ionisation energy of 7.91 eV for CoAl₂O₄ and Al–O nearest across (its joined cell's furthest atom, of Co, moved 0.44 Å)", "in the same DFT with BaTiO₃ ending in BaO, TiO₂ at 2.0 Å and CoAl₂O₄ ending in another arrangement of the same planes, which ranks 0.67 J/m² behind: valence offset −0.70 eV, conduction offset +1.10 eV, dipole +3.38 eV and work of separation 1.50 J/m², with a bare ionisation energy of 3.83 eV for BaTiO₃, a bare ionisation energy of 7.91 eV for CoAl₂O₄ and Al–O nearest across (its joined cell's furthest atom, of Co, moved 0.59 Å)", "another pair of endings ties with the first, in this ranking or in the potential's alone, so its values could have come first"], "bonding": "shortest distance across 1.76 Å (Al–O, the film's atom first); contacts within 1.17 times their covalent radii and 0.7 Å of both atoms' shortest: Al–O 3.1 per nm² at 1.76 Å, O–Ti 6.2 per nm² at 1.99–2.07 Å", "magnetism": ["bulk CoAl₂O₄ is antiferromagnetic, with 2.6 µB on Co, which came lowest from 2 collinear starts in VASP's r²SCAN before it was relaxed, by 16 meV for each magnetic atom; longer and non-collinear orders weren't tried, and the real crystal's may differ", "in our DFT code's spheres, which differ from VASP's, its magnetic atoms nearest the interface have 2.3 µB on Co, against 2.4 µB on Co at the bare face; inside the slab they have 2.4 µB on Co", "CoAl₂O₄'s cells are counted as magnetic ones, and its slab's moments needn't cancel", "with spins started as in the bulk, the joined cell has 3.0 µB, and its parts 3.0"], "moments_of_the_structures_atoms_bohr_magnetons": [0.0, -0.0, 0.0, 0.0, 0.0, -0.0, 0.0, 0.0, -0.0, 0.0, -0.0, 0.0, 0.0, -0.0, 0.0, 0.0, 0.0, 0.0, 0.0, 0.0, 0.0, 0.0, 0.0, 0.0, 0.01, 0.0, 0.0, 0.0, -0.0, -0.0, -0.0, -0.0, 0.0, -0.0, 0.0, -0.0, 0.0, 0.0, 0.0, 0.0, -0.0, 0.0, -0.0, 0.0, 0.0, 0.0, 0.0, 0.0, 0.0, 0.01, 0.11, 0.05, 0.0, 2.39, -0.05, -0.06, -0.0, -0.0, 0.04, 0.05, -2.42, 0.06, 0.05, -0.0, -0.0, -0.06, -0.06, 2.41, -0.06, -0.06, 0.0, 0.0, 0.06, 0.06, -2.42, 0.06, 0.06, 0.0, 0.0, -0.06, -0.06, 2.42, -0.06, -0.06, 0.0, 0.0, 0.06, 0.06, -2.42, 0.06, 0.06, 0.0, 0.0, -0.06, -0.06, 2.42, -0.05, -0.05, 0.0, 0.0, 0.06, 0.05, -2.38, 0.06, 0.07, -0.0, -0.0, -0.04, -0.07, 2.33, 0.0, 0.09, -0.0], "structure": {"cell_A": [[3.976, 4.038, 0.0], [-3.976, 4.038, 0.0], [0.0, 0.0, 51.84]], "symbols": "Ba O Ti O O Ba O Ti O O Ba O Ti O O Ba O Ti O O Ba O Ti O O Ba O Ti O O Ba O Ti O O Ba O Ti O O Ba O Ti O O Ba O Ti O O O O Al Co O O Al Al O O Co O O Al Al O O Co O O Al Al O O Co O O Al Al O O Co O O Al Al O O Co O O Al Al O O Co O O Al Al O O Co O O Al Al O O Co Al O O", "substrate_atoms": 50, "positions_from_the_learned_potential_A": [[0.01, 0.02, 6.75], [-2.0, 6.01, 6.71], [2.0, 2.07, 8.6], [1.99, 3.97, 8.61], [-0.01, 1.98, 8.62], [0.0, 0.01, 10.66], [-1.99, 6.01, 10.65], [1.99, 2.09, 12.62], [1.99, 3.95, 12.62], [-0.0, 1.97, 12.62], [-0.0, 0.01, 14.61], [-1.99, 6.01, 14.61], [1.99, 2.09, 16.59], [1.99, 3.95, 16.59], [-0.0, 1.97, 16.59], [-0.0, 0.01, 18.58], [-1.99, 6.01, 18.58], [1.92, 2.1, 20.57], [2.0, 3.94, 20.56], [0.04, 1.97, 20.57], [3.97, 4.03, 22.6], [-1.98, 6.0, 22.55], [1.86, 2.16, 24.48], [1.96, 3.92, 24.47], [-0.0, 1.95, 24.56], [0.01, 4.06, 6.75], [1.98, 6.01, 6.71], [-1.97, 2.07, 8.6], [-1.99, 3.97, 8.61], [-0.01, 6.02, 8.62], [0.0, 4.05, 10.66], [1.99, 6.01, 10.65], [-1.99, 2.09, 12.62], [-1.99, 3.95, 12.62], [-0.0, 6.01, 12.62], [-0.0, 4.05, 14.61], [1.99, 6.01, 14.61], [-1.99, 2.09, 16.59], [-1.99, 3.95, 16.59], [-0.0, 6.01, 16.59], [-0.0, 4.05, 18.58], [1.99, 6.01, 18.58], [-2.05, 2.1, 20.59], [-1.97, 3.95, 20.56], [0.04, 6.01, 20.57], [-0.02, 4.11, 22.58], [2.01, 6.0, 22.55], [-1.88, 2.14, 24.54], [-1.97, 3.9, 24.45], [0.02, 5.98, 24.62], [-0.29, 1.57, 45.13], [0.65, 6.63, 44.59], [-1.73, 2.02, 44.45], [-3.28, 4.56, 43.94], [1.91, 5.48, 42.78], [0.05, 3.88, 42.94], [1.81, 3.62, 42.54], [-0.06, 5.77, 42.88], [-1.99, 5.79, 42.76], [-0.28, 7.62, 42.51], [-0.94, 2.72, 41.71], [-0.2, 5.76, 40.85], [1.94, 3.45, 40.73], [-0.1, 7.65, 40.68], [-2.06, 5.6, 40.71], [0.02, 1.49, 40.57], [-2.17, 3.72, 40.59], [0.87, 4.67, 39.66], [-2.16, 5.51, 38.79], [0.01, 7.77, 38.79], [-2.07, 3.61, 38.66], [-0.08, 1.59, 38.66], [2.0, 5.76, 38.54], [-0.17, 3.49, 38.54], [-1.07, 6.64, 37.65], [-0.19, 1.7, 36.76], [-1.96, 3.5, 36.76], [-0.08, 3.61, 36.63], [1.91, 5.63, 36.63], [0.03, 5.52, 36.5], [1.8, 3.72, 36.5], [-3.06, 4.62, 35.61], [1.82, 5.51, 34.72], [0.01, 3.74, 34.72], [1.91, 3.61, 34.6], [-0.08, 5.63, 34.6], [-1.97, 5.76, 34.47], [-0.17, 7.52, 34.47], [-1.07, 2.6, 33.58], [-0.19, 5.74, 32.69], [2.02, 3.5, 32.69], [-0.08, 7.65, 32.56], [-2.07, 5.63, 32.57], [0.03, 1.48, 32.44], [-2.17, 3.72, 32.44], [0.97, 4.67, 31.58], [-2.16, 5.52, 30.63], [0.02, 7.77, 30.64], [-2.07, 3.6, 30.55], [-0.09, 1.58, 30.56], [2.02, 5.77, 30.38], [-0.17, 3.5, 30.51], [-1.08, 6.68, 29.46], [-0.14, 1.78, 28.59], [-1.89, 3.55, 28.64], [0.02, 3.67, 28.72], [1.96, 5.64, 28.34], [-0.01, 5.48, 28.27], [1.78, 3.81, 28.45], [-2.72, 4.94, 27.65], [-0.02, 5.79, 26.38], [-1.77, 5.83, 26.38], [1.73, 5.96, 26.55]], "relaxed_positions_A": [[0.01, 0.02, 6.75], [-2.0, 6.01, 6.71], [2.0, 2.07, 8.6], [1.99, 3.97, 8.61], [-0.01, 1.98, 8.62], [0.0, 0.01, 10.66], [-1.99, 6.01, 10.65], [1.99, 2.09, 12.62], [1.99, 3.95, 12.62], [0.0, 1.97, 12.62], [0.0, 0.01, 14.61], [-1.99, 6.01, 14.61], [1.99, 2.09, 16.59], [1.99, 3.95, 16.59], [0.0, 1.97, 16.59], [0.0, 0.01, 18.58], [-1.99, 6.01, 18.58], [1.93, 2.1, 20.56], [2.0, 3.94, 20.56], [0.04, 1.97, 20.57], [3.98, 4.02, 22.6], [-1.98, 6.0, 22.55], [1.87, 2.16, 24.47], [1.97, 3.92, 24.47], [0.01, 1.93, 24.58], [0.01, 4.06, 6.75], [1.98, 6.01, 6.71], [-1.97, 2.07, 8.6], [-1.99, 3.97, 8.61], [-0.01, 6.02, 8.62], [0.0, 4.05, 10.66], [1.99, 6.01, 10.65], [-1.99, 2.09, 12.62], [-1.99, 3.95, 12.62], [0.0, 6.01, 12.62], [0.0, 4.05, 14.61], [1.99, 6.01, 14.61], [-1.99, 2.09, 16.59], [-1.99, 3.95, 16.59], [0.0, 6.01, 16.59], [0.0, 4.05, 18.58], [1.99, 6.01, 18.58], [-2.03, 2.1, 20.57], [-1.97, 3.94, 20.56], [0.04, 6.01, 20.58], [-0.01, 4.1, 22.57], [2.01, 6.0, 22.56], [-1.86, 2.14, 24.53], [-1.95, 3.9, 24.47], [0.02, 5.98, 24.63], [-0.32, 1.56, 45.14], [0.62, 6.62, 44.59], [-1.76, 2.01, 44.45], [-3.31, 4.55, 43.95], [1.88, 5.47, 42.78], [0.02, 3.88, 42.94], [1.78, 3.62, 42.55], [-0.08, 5.76, 42.88], [-2.02, 5.78, 42.77], [-0.31, 7.62, 42.52], [-0.97, 2.72, 41.71], [-0.22, 5.75, 40.86], [1.92, 3.45, 40.74], [-0.13, 7.65, 40.68], [-2.09, 5.59, 40.72], [-0.0, 1.48, 40.58], [-2.19, 3.71, 40.59], [0.84, 4.66, 39.67], [-2.18, 5.5, 38.8], [-0.01, 7.77, 38.8], [-2.09, 3.6, 38.67], [-0.1, 1.59, 38.67], [1.98, 5.75, 38.55], [-0.19, 3.48, 38.54], [-1.1, 6.63, 37.65], [-0.21, 1.69, 36.76], [-1.98, 3.5, 36.76], [-0.1, 3.6, 36.64], [1.88, 5.62, 36.64], [0.01, 5.52, 36.51], [1.78, 3.71, 36.51], [-3.09, 4.61, 35.62], [1.79, 5.5, 34.73], [-0.01, 3.73, 34.73], [1.88, 3.6, 34.6], [-0.1, 5.62, 34.6], [-2.0, 5.75, 34.48], [-0.19, 7.52, 34.48], [-1.1, 2.6, 33.59], [-0.21, 5.73, 32.7], [1.99, 3.5, 32.7], [-0.1, 7.64, 32.57], [-2.09, 5.62, 32.57], [0.01, 1.48, 32.44], [-2.2, 3.71, 32.45], [0.95, 4.67, 31.56], [-2.19, 5.52, 30.65], [-0.01, 7.76, 30.64], [-2.1, 3.61, 30.54], [-0.11, 1.58, 30.55], [2.0, 5.78, 30.37], [-0.2, 3.5, 30.51], [-1.11, 6.65, 29.43], [-0.14, 1.77, 28.59], [-1.92, 3.56, 28.63], [0.01, 3.67, 28.72], [1.96, 5.65, 28.34], [0.01, 5.47, 28.26], [1.77, 3.82, 28.47], [-2.79, 4.89, 27.55], [-0.01, 5.81, 26.38], [-1.76, 5.84, 26.4], [1.74, 5.96, 26.55]], "largest_force_eV_per_A": 0.077}, "notes_on_the_results": {"warnings": ["CoAl₂O₄'s bare levels, and so the dipole, are those of its partly filled plane, and may be far from a real surface's. So may the line-up, where the crystals hardly bond.", "The joined cell has rearranged, moving an atom of O in CoAl₂O₄ by 2.5 Å, and another search could end elsewhere.", "Alone, the slab of CoAl₂O₄ has rearranged, moving an atom of O by 1.7 Å. Its bare levels are that slab's, and the work is measured against it."]}, "run_times": ["structure search with the learned potential PET-MAD and D3 (113 atoms): 438 s on 16 vCPUs (AMD EPYC).", "r²SCAN+rVV10 potentials and edges of a bulk crystal in our DFT code, 2 runs (5 to 14 atoms): 7 to 10 s each on 16 vCPUs (AMD EPYC, Intel Xeon).", "HSE06 band edges of a bulk crystal in our DFT code, 2 runs (5 to 14 atoms): 14 to 35 s each on 16 vCPUs (AMD EPYC, Intel Xeon).", "r²SCAN+rVV10 relaxation of a slab in our DFT code, 7 runs (50 to 113 atoms): 61 to 3,416 s each on 16 vCPUs (AMD EPYC, Intel Xeon).", "r²SCAN+rVV10 single point of a slab in our DFT code, 7 runs (50 to 113 atoms): 21 to 743 s each on 16 vCPUs (AMD EPYC, Intel Xeon)."]}